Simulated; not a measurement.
{"formula": "Na6Si2S7", "space_group": "C2/c", "property": "effective masses", "method": {"name": "r²SCAN without spin–orbit coupling or phonons, as the bare bands' conductivity masses, averaged over each edge's carriers at 300 K", "program": "The DFT code and BoltzTraP2 26.3.1", "known_error": "We have no test on bands as narrow as its holes', whose masses depend strongly on the functional, and whose real carriers often hop as small polarons, while in our tests the electrons' masses of 12 semiconductors were 8% off HSE06's."}, "notes": ["A carrier's mass is the harmonic mean over directions.", "The distance to the next band is the least at one k-point, among the states within 0.1 eV of the edge.", "Coordinates of k are in the reciprocal axes of the conventional cell.", "The remaining notes are on the crystal's structure and ground state.", "The gap in r²SCAN is typically 20 to 30% too narrow, by our tests."], "structure": {"cell": {"a": 9.025, "b": 10.31, "c": 14.923, "beta": 105.24}, "sites": [["Na", "4a", 0, 0, 0], ["Na", "4e", 0, 0.0799, 0.25], ["Na", "8f", 0.1183, 0.3535, 0.5753], ["Na", "8f", 0.232, 0.2203, 0.8616], ["Si", "8f", 0.1553, 0.421, 0.36], ["S", "4e", 0, 0.5341, 0.25], ["S", "8f", 0.0553, 0.2493, 0.3932], ["S", "8f", 0.1402, 0.1203, 0.6791], ["S", "8f", 0.1949, 0.4391, 0.9687]], "relaxed_in": "r²SCAN", "starting_structure": "a guess, made by putting other elements into another crystal's structure, and relaxing or resizing it with learned potentials"}, "values": {"electron_mass_mₑ": 0.37, "electron_masses_by_direction_mₑ": {"at 21° from the normal to the bc plane": 0.38, "across that direction": 0.37}, "electron_density_of_states_mass_mₑ": 0.36, "effective_density_of_conduction_states_at_300_K_per_cm3": 5.4e+18, "conduction_bottom_at": "Γ", "distance_to_the_next_conduction_band_eV": 0.29, "hole_mass_mₑ": 6.6, "hole_masses_by_direction_mₑ": {"at 21° from a": 4.5, "along b": 8.5, "at 2° from [101]": 8.7}, "hole_density_of_states_mass_mₑ": 7.2, "effective_density_of_valence_states_at_300_K_per_cm3": 4.9e+20, "valence_top_at": "zone-boundary point k = (0, 1, 0)", "distance_to_the_next_valence_band_eV": 0.0}, "ground_state": {"method": "r²SCAN", "program": "dft", "energy_above_hull_meV_per_atom": 0, "magnetic_order": "none"}, "run_times": {"this_property": ["r²SCAN single point with band energies, 6 runs (30 atoms, 18 k-points): from 10 s (bands at 9 k-points) to 71 s (bands at 320 k-points) on 16 vCPUs, summing to 3.8 min.", "r²SCAN single point with band energies (30 atoms, 18 k-points, bands at 1 k-point): 13 s on 4 vCPUs (Intel Xeon).", "BoltzTraP2, band interpolation and Boltzmann transport (30 atoms, 11 bands, 430 irreducible k-points): 22 s on 4 vCPUs (AMD EPYC).", "Together these used 64 vCPU-minutes."]}}